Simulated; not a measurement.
{"formula": "Gd3Si2S8Cl", "space_group": "C2/c", "property": "Bader charges", "method": {"name": "r²SCAN, with Bader's analysis of the density", "program": "our DFT code", "known_error": "In our tests on over 100 crystals, our DFT code's and VASP's mean charges of an element differed by 0.01 e in the median, and by about 0.3 e at most, in perchlorates, where our DFT code's match a calculation with all the electrons."}, "notes": ["A Bader charge is not an oxidation state: in a salt it's usually smaller, and in an alloy it also counts how the atoms share the space.", "Our own script averages the atoms' charges, and gives any maximum of the density on a bond between two like atoms of a non-metal or metalloid to those atoms.", "The remaining notes are on the crystal's structure and ground state.", "The gap in r²SCAN is typically 20 to 30% too narrow, by our tests.", "r²SCAN can choose the wrong magnetic order, or give one to a crystal that really has none."], "caution": "The crystal's structure or ground state is in some doubt; see the notes after the results.", "structure": {"cell": {"a": 15.877, "b": 7.413, "c": 10.872, "beta": 101.67}, "sites": [["Gd", "4e", 0, 0.1523, 0.25], ["Gd", "8f", 0.2047, 0.3723, 0.6789], ["Si", "8f", 0.1556, 0.0387, 0.0197], ["S", "8f", 0.0691, 0.1747, 0.5271], ["S", "8f", 0.141, 0.2611, 0.1361], ["S", "8f", 0.1413, 0.0955, 0.8262], ["S", "8f", 0.218, 0.4398, 0.411], ["Cl", "4e", 0, 0.5066, 0.25]], "relaxed_in": "r²SCAN", "starting_structure": "a guess, made by putting other elements into another crystal's structure, and relaxing or resizing it with learned potentials"}, "values": {"mean_charges_e": {"Gd": 2.0, "Si": 2.73, "S": -1.34, "Cl": -0.72}, "mean_basin_volumes_Å3": {"Gd": 16.9, "Si": 5.3, "S": 27.4, "Cl": 31.8}}, "ground_state": {"method": "r²SCAN", "program": "our DFT code", "energy_above_hull_meV_per_atom": 11, "magnetic_order": "antiferromagnetic", "kind_of_order_is_decided_in_this_method": false}, "notes_on_the_results": {"notes": ["The remaining notes are on the crystal's structure and ground state.", "The magnetic order is undecided, since the lowest states are too close to rank with confidence."]}, "run_times": {"this_property": ["Our DFT code, r²SCAN single point with Bader charges (28 atoms, 72 k-points, spin-polarised): 2.7 min on 16 vCPUs (Intel Xeon)."]}}